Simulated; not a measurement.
{"formula": "Zr3Ag2", "space_group": "I4/mmm", "property": "Bader charges", "method": {"name": "r²SCAN, with Bader's analysis of the density", "program": "our DFT code", "known_error": "In our tests on over 100 crystals, our DFT code's and VASP's mean charges of an element differed by 0.01 e in the median, and by about 0.3 e at most, in perchlorates, where our DFT code's match a calculation with all the electrons."}, "notes": ["Sites are numbered by element in the order of the structure's list, and are given only where an element's atoms differ by 0.05 e or more.", "A Bader charge is not an oxidation state: in a salt it's usually smaller, and in an alloy it also counts how the atoms share the space.", "Our own script averages the atoms' charges, and gives any maximum of the density on a bond between two like atoms of a non-metal or metalloid to those atoms.", "Electrons between the atoms, as in an electride, count as an atom's unless the density has a maximum there."], "structure": {"cell": {"a": 3.435, "c": 17.472}, "sites": [["Zr", "2a", 0, 0, 0], ["Zr", "4e", 0, 0, 0.3877], ["Ag", "4e", 0, 0, 0.2069]], "relaxed_in": "r²SCAN", "starting_structure": "a guess, made by putting other elements into a known structure and scaling its cell"}, "values": {"mean_charges_e": {"Zr": 0.5, "Ag": -0.75}, "charges_of_unlike_sites_e": {"Zr1": 0.36, "Zr2": 0.57}, "mean_basin_volumes_Å3": {"Zr": 20.4, "Ag": 21.0}}, "ground_state": {"method": "r²SCAN", "program": "our DFT code", "energy_above_hull_meV_per_atom": 44, "magnetic_order": "none"}, "run_times": {"this_property": ["Our DFT code, r²SCAN single point with Bader charges (5 atoms, 800 k-points): 12 s on 4 vCPUs (AMD EPYC)."]}}